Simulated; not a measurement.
{"series": "Adsorption of the hydrogen halides on fluorinated rutile TiO₂(110), with 5.2 terminal F and 5.2 bridging F per nm², beyond DFT", "what_changes": "the halogen", "about": "These values are gathered from the members' own records, and the series may have further members that aren't given here. A pair of members is compared in the methods that have both. The methods disagree on it if two put it in opposite orders, each by more than any stated margin, and it's otherwise too close to tell if one is within that margin. Signs are counted likewise. A percentage is null where the mean size is within the margin. Agreement between methods doesn't show that they're right.", "quantities": [{"quantity": "adsorption energy, in eV", "methods_and_checks": ["Plane-wave PAW DFT, with one adsorbate in a periodic slab's cell. A learned potential proposed the poses, r²SCAN+rVV10 relaxed the best, and the other functionals took its lowest structure, which they relaxed again on metals and left as it was elsewhere, so another form may be lower in them. Each value is for the lowest structure found in which the adsorbate stays whole, counted from the clean slab and the free adsorbate, and is negative for binding. A member that reacted in every start, or in effect in its lowest structure, is missing. Reactions weren't searched for and no barrier was calculated, so a member with no remark on a lower product may be only metastable too. Members can also differ in their cell, as each one's coverage shows, and unlike surfaces in their slab's thickness and in how fully they're ended. The methods beyond DFT are single points on r²SCAN+rVV10's structures. The RPA takes the whole slab and PBEsol's orbitals, and rSE adds renormalised single excitations. A CCSD(T)-corrected value is RPA+rSE's on the slab, or failing that r²SCAN+rVV10's, plus CCSD(T)'s difference from it on a capped cluster."], "members": [{"member": "HF", "note": "0.9 per nm²; hydrogen-bonded; counted from a metastable form of the clean slab; in r²SCAN+rVV10 its class is unchecked against measurements; in RPA+rSE its class is unchecked against measurements", "RPA+rSE": -0.28, "RPA": -0.17, "r²SCAN+rVV10": -0.3, "rev-vdW-DF2": -0.2, "RPBE-D3": -0.17, "HSE06-D3": -0.24, "ωB97M-V": -0.25}, {"member": "HCl", "note": "0.9 per nm²; hydrogen-bonded; counted from a metastable form of the clean slab; in r²SCAN+rVV10 its class is unchecked against measurements; in RPA+rSE its class is unchecked against measurements", "RPA+rSE": -0.22, "RPA": -0.15, "r²SCAN+rVV10": -0.22, "rev-vdW-DF2": -0.17, "RPBE-D3": -0.2, "HSE06-D3": -0.25, "ωB97M-V": -0.21}], "agreement": {"margin": 0.05, "all methods": {"on_each_member's_sign": {"agree": 2, "disagree": 0}, "on_each_pair's_order": {"agree": 0, "disagree": 0, "too_close_to_tell": 1}}, "RPA against RPA+rSE": {"on_each_member's_sign": {"agree": 2, "disagree": 0}, "on_each_pair's_order": {"agree": 0, "disagree": 0, "too_close_to_tell": 1}, "mean_difference": 0.09, "mean_absolute_difference_as_percent_of_the_mean_size": 36.0, "mean_absolute_difference_in_changes_between_members_as_percent_of_their_mean_size": 66.7}, "r²SCAN+rVV10 against RPA+rSE": {"on_each_member's_sign": {"agree": 2, "disagree": 0}, "on_each_pair's_order": {"agree": 1, "disagree": 0}, "mean_difference": -0.01, "mean_absolute_difference_as_percent_of_the_mean_size": 4.0, "mean_absolute_difference_in_changes_between_members_as_percent_of_their_mean_size": 33.3}, "rev-vdW-DF2 against RPA+rSE": {"on_each_member's_sign": {"agree": 2, "disagree": 0}, "on_each_pair's_order": {"agree": 0, "disagree": 0, "too_close_to_tell": 1}, "mean_difference": 0.065, "mean_absolute_difference_as_percent_of_the_mean_size": 26.0, "mean_absolute_difference_in_changes_between_members_as_percent_of_their_mean_size": 50.0}, "RPBE-D3 against RPA+rSE": {"on_each_member's_sign": {"agree": 2, "disagree": 0}, "on_each_pair's_order": {"agree": 0, "disagree": 0, "too_close_to_tell": 1}, "mean_difference": 0.065, "mean_absolute_difference_as_percent_of_the_mean_size": 26.0, "mean_absolute_difference_in_changes_between_members_as_percent_of_their_mean_size": 150.0}, "HSE06-D3 against RPA+rSE": {"on_each_member's_sign": {"agree": 2, "disagree": 0}, "on_each_pair's_order": {"agree": 0, "disagree": 0, "too_close_to_tell": 1}, "mean_difference": 0.005, "mean_absolute_difference_as_percent_of_the_mean_size": 14.0, "mean_absolute_difference_in_changes_between_members_as_percent_of_their_mean_size": 116.7}, "ωB97M-V against RPA+rSE": {"on_each_member's_sign": {"agree": 2, "disagree": 0}, "on_each_pair's_order": {"agree": 0, "disagree": 0, "too_close_to_tell": 1}, "mean_difference": 0.02, "mean_absolute_difference_as_percent_of_the_mean_size": 8.0, "mean_absolute_difference_in_changes_between_members_as_percent_of_their_mean_size": 33.3}}}]}